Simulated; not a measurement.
{"property": "nucleation of a metal on a surface: a small cluster, flat against heaped", "metal": "Al", "atoms": 4, "substrate": "bare α-Al₂O₃(0001)", "series": ["Al clusters on bare α-Al₂O₃(0001), by the number of atoms", "Clusters of 4 atoms on bare α-Al₂O₃(0001), by the metal", "Clusters of 4 Al atoms, by the substrate"], "slab": "The slab was cut from the bulk crystal, with 4 Al–O₃–Al layers, of which the lowest is held. Its back is bare and relaxed. Its cell has 140 atoms.", "method": "Plane-wave PAW DFT, with a dipole correction, a 2×2 k-mesh and 0.03 eV of Gaussian smearing, from which the energies are extrapolated to none. r²SCAN+rVV10 (cutoff 570 eV) chose the structures. PBEsol (510 eV) and rev-vdW-DF2 (510 eV) relaxed those again wherever they give a value, with no wider search. All are on r²SCAN+rVV10's lattice. HSE06+D3(BJ) (510 eV) gives single points on r²SCAN+rVV10's structures. In the DFT code each final energy had a search for lower electronic states with collinear spins, which doesn't try every magnetic order. There is no spin–orbit, zero-point or thermal term, and no vibrations were calculated. The free atom is in each method's lowest state, which needn't be the real atom's.", "search": "The learned potentials PET-MAD-S v1.6.0 and PET-OMat-S v1.0.0 (with D3) and a third one relaxed 490 random, grown and altered starts, and any that split or came within 4.3 Å of its periodic image was dropped. r²SCAN+rVV10 at 450 eV on a 1×1 k-mesh shifted off Γ began to relax 22 of their low structures, and went on with 6, of which 4 had the full settings. A potential also chose some of the relaxations' steps, but every structure here ends on DFT's own forces (at most 0.06 eV/Å, or 0.08 in the other relaxed methods).", "definitions": "A cluster is heaped if an atom sits on top of others, or stands over 1.2 Å above one and clearly further from the slab, so an upright one counts. Any other is called flat, and can be tilted, puckered or even three-dimensional. Either may be a saddle. One under which a bond of the slab has parted counts apart, as reacted. Reactions, alloying and defects weren't searched for. But for their difference, the energies are of the lower of flat and heaped, and a positive binding is a gain.", "known_errors": "This method missed our own marks against measurements. In r²SCAN+rVV10, dimers' binding on metals had a median error of 47% (0.09 eV; always guessing the measured median gives 34%), too strong in 6 of 14, with the right sign in 10 of 11 changes over 0.1 eV. Lone atoms' binding, nearly all on metals, had a median error of 26% (0.53 eV; always guessing the measured median gives 15%), too strong in 21 of 26, with the right sign in 48 of 62 changes over 0.1 eV. Whether the flat cluster of six is the lower gave the observed wetting in 50 of 59 pairs, and wrongly said 'wets' in 9 and 'does not wet' in 0, while guessing that metals alone are wetted gets 50. No nitride, silica or passivated face was among these. A search of twice the effort from another seed, on 25 random pairs of this sort, ended over 0.1 eV lower for 8 of 129 structures and as much higher for 1 (by at most 1.2 eV, or 11% of that one's binding against free atoms). It found 6 forms that the first hadn't, and missed 3. With a denser mesh (and a metal one layer thicker) or a wider sheet, the binding per atom of 12 clusters of four against free atoms moved by at most 0.09 eV (2%). Heaped less flat moved by at most 0.11 eV (10% of its mean size), but for one case whose new search missed the lowest heap, by 2.0 eV.", "note": "Its flat form's atoms differ in height by 1.8 Å, so that form isn't a level layer.", "energies_eV": {"heaped less flat, for the whole cluster (positive if flat is lower)": {"r²SCAN+rVV10": -0.46, "PBEsol": -0.57, "rev-vdW-DF2": -0.5, "HSE06+D3(BJ)": -0.61}, "binding per atom, against lone adatoms": {"r²SCAN+rVV10": 0.29, "PBEsol": 0.45, "rev-vdW-DF2": 0.3, "HSE06+D3(BJ)": 0.47}, "binding of the last atom, against a lone adatom": {"r²SCAN+rVV10": 0.54, "PBEsol": 0.91, "rev-vdW-DF2": 0.65}, "energy per atom over the bulk metal": {"r²SCAN+rVV10": 0.56, "PBEsol": 0.62, "rev-vdW-DF2": 0.42}, "binding per atom, against free atoms": {"r²SCAN+rVV10": 3.18, "PBEsol": 3.19, "rev-vdW-DF2": 2.93, "HSE06+D3(BJ)": 3.18}, "binding against two clusters, of 2 and 2 atoms": {"r²SCAN+rVV10": 1.64, "PBEsol": 1.58, "rev-vdW-DF2": 1.25, "HSE06+D3(BJ)": 1.55}}, "agreement_on_the_sign": {"heaped less flat, for the whole cluster (positive if flat is lower)": "all 4 methods agree", "binding per atom, against lone adatoms": "all 4 methods agree"}, "structures_in_r²SCAN+rVV10": {"surface_cell_ang": [[12.58, 0.0], [-6.29, 10.89]], "flat": {"shape": "three-dimensional", "raised_atoms": 0, "distances_between_neighbours_ang": [2.52, 2.61, 2.64, 2.95], "each_atom's_nearest_in_the_slab_ang": ["Al 2.59", "O 1.91, O 1.96, O 1.98", "Al 2.64", "O 1.89, O 2.00, O 2.01"], "heights_over_the_clean_slab's_highest_atom_but_H_ang": [2.89, 1.14, 2.91, 1.15], "largest_move_of_a_slab_atom_but_H_ang": 0.8, "atoms'_Hirshfeld_moments_muB": [0.5, 0.0, -0.2, 0.2], "moment_of_the_cell_muB": 0.0, "highest_filled_and_lowest_empty_level_on_the_mesh_from_the_vacuum_eV": [-4.4, -3.22], "binding_within_the_cluster_lifted_off_and_frozen_eV": 5.95, "binding_of_that_frozen_cluster_to_the_slab_eV": 6.3, "distance_to_its_periodic_image_ang": 8.5, "atoms_from_its_middle_ang": ["Al -0.33 1.00 0.87", "Al 1.87 0.10 -0.88", "Al 0.62 -1.33 0.89", "Al -2.16 0.23 -0.87"], "nearest_slab_atoms_ang": ["O -1.18 1.11 -2.23", "O 1.60 1.53 -2.12", "O 3.23 -0.38 -2.20", "O 0.81 -0.86 -2.25", "O -3.67 0.62 -2.12", "O -1.97 -1.34 -2.10", "Al 0.04 2.22 -1.38", "Al 0.99 -2.54 -1.43", "Al 1.90 0.08 -3.55", "Al -3.59 -1.03 -2.82", "Al -0.71 -0.43 -3.11", "Al 4.58 0.64 -1.49", "Al -2.59 1.69 -3.40", "O -2.84 3.10 -2.17"]}, "heaped": {"shape": "three-dimensional", "raised_atoms": 2, "distances_between_neighbours_ang": [2.44, 2.58, 2.67, 2.76, 2.81, 3.4], "each_atom's_nearest_in_the_slab_ang": ["Al 2.70", "O 1.84, O 1.84, O 1.89", "Al 2.70", "O 2.02, O 2.25"], "heights_over_the_clean_slab's_highest_atom_but_H_ang": [2.89, 0.99, 3.05, 1.64], "largest_move_of_a_slab_atom_but_H_ang": 0.64, "atoms'_Hirshfeld_moments_muB": [0.0, 0.0, 0.0, 0.0], "moment_of_the_cell_muB": 0.0, "highest_filled_and_lowest_empty_level_on_the_mesh_from_the_vacuum_eV": [-4.62, -3.24], "binding_within_the_cluster_lifted_off_and_frozen_eV": 6.18, "binding_of_that_frozen_cluster_to_the_slab_eV": 6.52, "distance_to_its_periodic_image_ang": 9.3, "atoms_from_its_middle_ang": ["Al 0.33 -1.24 0.75", "Al 1.44 0.12 -1.15", "Al 0.12 1.18 0.91", "Al -1.89 -0.06 -0.51"], "nearest_slab_atoms_ang": ["O 1.18 1.56 -2.26", "O 2.83 -0.36 -2.26", "O 0.41 -0.85 -2.40", "O -1.56 1.06 -2.15", "O -2.30 -1.42 -2.25", "Al -3.93 -0.88 -1.61", "Al 1.43 0.08 -3.74", "Al 0.57 -2.54 -1.60", "Al -0.36 2.26 -1.52", "Al -1.20 -0.40 -3.24", "O -4.15 0.69 -2.38", "Al 4.23 0.63 -2.78", "Al 2.34 2.73 -3.12", "Al 3.24 -1.99 -3.11"]}}, "states_in_HSE06+D3(BJ)": {"flat": {"moment_of_the_cell_muB": 0.0, "highest_filled_and_lowest_empty_level_on_the_mesh_from_the_vacuum_eV": [-4.41, -3.04]}, "heaped": {"moment_of_the_cell_muB": 0.0, "highest_filled_and_lowest_empty_level_on_the_mesh_from_the_vacuum_eV": [-4.79, -2.99]}, "clean slab": {"band_edges_from_the_vacuum_on_a_3x3_mesh_through_Gamma_eV": [-7.36, -1.19]}, "D3's_part_of_heaped_less_flat_which_can_jump_with_coordination_eV": 0.04}, "lone_adatom": {"binding_against_the_free_atom_eV": {"r²SCAN+rVV10": 2.89, "PBEsol": 2.74, "rev-vdW-DF2": 2.62, "HSE06+D3(BJ)": 2.71}, "in_r²SCAN+rVV10": {"each_atom's_nearest_in_the_slab_ang": ["O 1.91, O 1.94, O 1.94"], "heights_over_the_clean_slab's_highest_atom_but_H_ang": [1.12], "largest_move_of_a_slab_atom_but_H_ang": 0.57, "bader_charge_e": 1.33, "atoms'_Hirshfeld_moments_muB": [-0.1], "moment_of_the_cell_muB": 1.0, "highest_filled_and_lowest_empty_level_on_the_mesh_from_the_vacuum_eV": [-4.28, -2.57]}}, "free_atom's_unpaired_electrons": {"r²SCAN+rVV10": 1.0, "PBEsol": 1.0, "rev-vdW-DF2": 1.0, "HSE06+D3(BJ)": 1.0}, "bulk_metal_cohesive_energy_eV": {"r²SCAN+rVV10": 3.74, "PBEsol": 3.81, "rev-vdW-DF2": 3.35}, "clean_slab_in_r²SCAN+rVV10": {"band_edges_from_the_vacuum_on_a_3x3_mesh_through_Gamma_eV": [-6.64, -1.28]}, "other_runs": "Those of the lone adatom, the clean slab and the other references are in this pair's record of two atoms, and each smaller cluster's in its own.", "run_times": ["relaxations with a learned potential, and not DFT, 5 runs (144 atoms): 2 to 32 s each on one shared H100.", "search for a cluster's structures on the learned potential PET-MAD-S v1.6.0 (144 atoms): 682 s on 8 vCPUs (AMD EPYC).", "search for a cluster's structures on the learned potential PET-OMat-S v1.0.0 (144 atoms): 830 s on 8 vCPUs (Intel Xeon).", "r²SCAN+rVV10 points of a first look at a cluster, in the DFT code, 11 runs (144 atoms): 75 to 298 s each on 8 vCPUs (AMD EPYC, Intel Xeon).", "r²SCAN+rVV10 points of a first look at a cluster (first steps chosen on PET-OMat-S v1.0.0, corrected to them), in the DFT code, 6 runs (144 atoms): 85 to 243 s each on 8 vCPUs (AMD EPYC, Intel Xeon).", "r²SCAN+rVV10 points of a first look at a cluster (first steps chosen on PET-MAD-S v1.6.0, corrected to them), in the DFT code, 5 runs (144 atoms): 116 to 339 s each on 8 vCPUs (AMD EPYC, Intel Xeon).", "r²SCAN+rVV10 points that relax a cluster, in the DFT code, 3 runs (144 atoms): 26 to 519 s each on 8 vCPUs (AMD EPYC, Intel Xeon).", "r²SCAN+rVV10 points that relax a cluster (first steps chosen on PET-OMat-S v1.0.0, corrected to them), in the DFT code, 2 runs (144 atoms): 148 to 321 s each on 8 vCPUs (AMD EPYC).", "r²SCAN+rVV10 points that relax a cluster (first steps chosen on PET-MAD-S v1.6.0, corrected to them), in the DFT code (144 atoms): 35 s on 8 vCPUs (AMD EPYC).", "r²SCAN+rVV10 points that relax a cluster, with the search for lower states, in the DFT code, 2 runs (144 atoms): 250 to 762 s each on 16 vCPUs (AMD EPYC, Intel Xeon).", "r²SCAN+rVV10 points that relax a cluster, with the search for lower states (first steps chosen on PET-OMat-S v1.0.0, corrected to them), in the DFT code (144 atoms): 1,559 s on 16 vCPUs (Intel Xeon).", "r²SCAN+rVV10 points that relax a cluster, with the search for lower states (first steps chosen on PET-MAD-S v1.6.0, corrected to them), in the DFT code (144 atoms): 427 s on 16 vCPUs (AMD EPYC).", "PBEsol points that relax a cluster, with the search for lower states, in the DFT code, 2 runs (144 atoms): 350 to 483 s each on 16 vCPUs (AMD EPYC, Intel Xeon).", "rev-vdW-DF2 points that relax a cluster, with the search for lower states, in the DFT code, 2 runs (144 atoms): 408 to 837 s each on 16 vCPUs (Intel Xeon).", "HSE06+D3(BJ) single point of a cluster on its slab, with the search for lower states, in the DFT code, 2 runs (144 atoms): 44 to 45 s each on one H200.", "r²SCAN+rVV10 single points of a cluster lifted off its slab, with the search for lower states, in the DFT code, 2 runs (4 atoms): 131 to 178 s each on 8 vCPUs (AMD EPYC)."]}